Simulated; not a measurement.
{"series": "F in intermetallic compounds, at vacancies", "what_changes": "the host", "about": "These values are gathered from the members' own records, and the series may have further members that aren't given here. A pair of members is compared in the methods that have both. The methods disagree on it if two put it in opposite orders, each by more than any stated margin, and it's otherwise too close to tell if one is within that margin. Signs are counted likewise. A percentage is null where the mean size is within the margin. Agreement between methods doesn't show that they're right.", "quantities": [{"quantity": "the static solution energy from the guest's element, with the removed atom going to its own pure element, in eV", "methods_and_checks": ["The guest's element is taken as F₂ gas. Calculated in VASP, in an ideal crystal, at r²SCAN's structures, which began from learned potentials' searches. The other methods are single points. We found no sound measurement for this sort of guest and host, so these values are unchecked."], "members": [{"member": "Al₃Sc (Al site)", "r²SCAN": -1.77, "r²SCAN+rVV10": -1.79, "PBEsol": -1.48, "RPBE": -1.42}, {"member": "Al₃Sc (Sc site)", "r²SCAN": -0.54, "r²SCAN+rVV10": -0.54, "PBEsol": -0.33, "RPBE": -0.34}, {"member": "ScAl (Al site)", "r²SCAN": -3.05, "r²SCAN+rVV10": -3.09, "PBEsol": -2.66, "RPBE": -2.5}, {"member": "ScAl (Sc site)", "r²SCAN": -2.21, "r²SCAN+rVV10": -2.23, "PBEsol": -1.91, "RPBE": -1.76}, {"member": "TiAl (Al site)", "note": "Its own record lists a doubt.", "r²SCAN": -1.01, "r²SCAN+rVV10": -1.05, "PBEsol": -1.0, "RPBE": -0.67}, {"member": "TiAl (Ti site)", "note": "That vacancy isn't a plain one: with the guest a host atom takes another element's site. Its own record lists a doubt.", "r²SCAN": -1.05, "r²SCAN+rVV10": -1.09, "PBEsol": -1.07, "RPBE": -0.72}, {"member": "TiAl₃ (Al site)", "note": "Al has 2 kinds of site, and its lowest vacancy found is on the Wyckoff site 2b with or without the guest.", "r²SCAN": -0.68, "r²SCAN+rVV10": -0.72, "PBEsol": -0.54, "RPBE": -0.41}, {"member": "TiAl₃ (Ti site)", "r²SCAN": -0.32, "r²SCAN+rVV10": -0.35, "PBEsol": -0.34, "RPBE": -0.18}, {"member": "CoAl (Al site)", "note": "That vacancy isn't a plain one: with the guest a host atom takes another element's site. Its own record lists a doubt.", "r²SCAN": 2.1, "r²SCAN+rVV10": 2.05, "PBEsol": 1.75, "RPBE": 1.9}, {"member": "CoAl (Co site)", "note": "Its own record lists a doubt.", "r²SCAN": -0.35, "r²SCAN+rVV10": -0.4, "PBEsol": -0.31, "RPBE": -0.09}, {"member": "CoTi (Co site)", "note": "Its own record lists a doubt.", "r²SCAN": -2.62, "r²SCAN+rVV10": -2.64, "PBEsol": -1.93, "RPBE": -1.69}, {"member": "CoTi (Ti site)", "note": "That vacancy isn't a plain one: when alone a host atom takes another element's site, and with the guest a host atom takes another element's site. Its own record lists a doubt.", "r²SCAN": -2.31, "r²SCAN+rVV10": -2.29, "PBEsol": -1.51, "RPBE": -1.27}, {"member": "NiAl (Al site)", "note": "That vacancy isn't a plain one: when alone a host atom takes another element's site, and with the guest a host atom takes another element's site.", "r²SCAN": 0.46, "r²SCAN+rVV10": 0.4, "PBEsol": 0.41, "RPBE": 0.57}, {"member": "NiAl (Ni site)", "r²SCAN": -0.77, "r²SCAN+rVV10": -0.84, "PBEsol": -0.72, "RPBE": -0.48}, {"member": "Ni₂Al₃ (Al site)", "note": "Al has 2 kinds of site, and its lowest vacancy found is on the Wyckoff site 1a alone, and on the site 2d with the guest, so the binding energy includes that move. That vacancy isn't a plain one: with the guest a host atom takes another element's site.", "r²SCAN": -0.15, "r²SCAN+rVV10": -0.17, "PBEsol": -0.08, "RPBE": -0.04}, {"member": "Ni₂Al₃ (Ni site)", "r²SCAN": -1.53, "r²SCAN+rVV10": -1.58, "PBEsol": -1.28, "RPBE": -1.13}, {"member": "Ni₃Al (Al site)", "note": "That vacancy isn't a plain one: with the guest a host atom takes another element's site. Its own record lists a doubt.", "r²SCAN": 2.18, "r²SCAN+rVV10": 2.17, "PBEsol": 2.32, "RPBE": 2.15}, {"member": "Ni₃Al (Ni site)", "note": "Its own record lists a doubt.", "r²SCAN": 0.02, "r²SCAN+rVV10": 0.0, "PBEsol": 0.24, "RPBE": 0.24}, {"member": "CuAl₂ (Al site)", "r²SCAN": -2.52, "r²SCAN+rVV10": -2.49, "PBEsol": -1.98, "RPBE": -1.99}, {"member": "CuAl₂ (Cu site)", "note": "The guest is hardly bound, or repelled, at the places tried near that vacancy, and one further off may bind it more.", "r²SCAN": -1.94, "r²SCAN+rVV10": -1.98, "PBEsol": -1.66, "RPBE": -1.58}, {"member": "NbAl₃ (Al site)", "note": "Al has 2 kinds of site, and its lowest vacancy found is on the Wyckoff site 2b with or without the guest.", "r²SCAN": 0.22, "r²SCAN+rVV10": 0.19, "PBEsol": 0.26, "RPBE": 0.4}, {"member": "NbAl₃ (Nb site)", "r²SCAN": -0.29, "r²SCAN+rVV10": -0.32, "PBEsol": -0.44, "RPBE": -0.22}, {"member": "Mo₃Al (Al site)", "r²SCAN": 2.28, "r²SCAN+rVV10": 2.25, "PBEsol": 2.42, "RPBE": 2.57}, {"member": "Mo₃Al (Mo site)", "r²SCAN": 1.29, "r²SCAN+rVV10": 1.3, "PBEsol": 1.48, "RPBE": 1.57}, {"member": "RuAl (Al site)", "note": "That vacancy isn't a plain one: when alone a host atom takes another element's site, and with the guest a host atom takes another element's site.", "r²SCAN": 1.67, "r²SCAN+rVV10": 1.65, "PBEsol": 1.81, "RPBE": 1.9}, {"member": "RuAl (Ru site)", "r²SCAN": -0.31, "r²SCAN+rVV10": -0.33, "PBEsol": -0.15, "RPBE": 0.03}, {"member": "RuTi (Ru site)", "r²SCAN": -0.06, "r²SCAN+rVV10": -0.06, "PBEsol": 0.08, "RPBE": 0.3}, {"member": "RuTi (Ti site)", "note": "That vacancy isn't a plain one: with the guest a host atom takes another element's site.", "r²SCAN": 2.23, "r²SCAN+rVV10": 2.24, "PBEsol": 2.2, "RPBE": 2.33}, {"member": "Ru₂Al₃ (Al site)", "note": "Al has 2 kinds of site, and its lowest vacancy found is on the Wyckoff site 4e with or without the guest.", "r²SCAN": 1.26, "r²SCAN+rVV10": 1.21, "PBEsol": 1.22, "RPBE": 1.35}, {"member": "Ru₂Al₃ (Ru site)", "r²SCAN": -0.78, "r²SCAN+rVV10": -0.81, "PBEsol": -0.8, "RPBE": -0.52}, {"member": "RhAl (Al site)", "note": "Its own record lists a doubt.", "r²SCAN": 1.41, "r²SCAN+rVV10": 1.36, "PBEsol": 1.46, "RPBE": 1.43}, {"member": "RhAl (Rh site)", "note": "Its own record lists a doubt.", "r²SCAN": 0.07, "r²SCAN+rVV10": 0.03, "PBEsol": 0.02, "RPBE": 0.23}, {"member": "OsAl (Al site)", "note": "That vacancy isn't a plain one: when alone a host atom takes another element's site, and with the guest a host atom takes another element's site.", "r²SCAN": 1.07, "r²SCAN+rVV10": 1.06, "PBEsol": 1.14, "RPBE": 1.27}, {"member": "OsAl (Os site)", "r²SCAN": -0.53, "r²SCAN+rVV10": -0.54, "PBEsol": -0.48, "RPBE": -0.27}, {"member": "IrAl (Al site)", "note": "Its own record lists a doubt.", "r²SCAN": 1.47, "r²SCAN+rVV10": 1.41, "PBEsol": 1.46, "RPBE": 1.52}, {"member": "IrAl (Ir site)", "note": "Its own record lists a doubt.", "r²SCAN": -0.84, "r²SCAN+rVV10": -0.9, "PBEsol": -0.96, "RPBE": -0.67}, {"member": "PtAl₂ (Al site)", "note": "In the lowest interstitial at least one of the host's atoms has left its own site, which may take a high barrier. The values assume that such an atom stays near, though it may go off altogether and leave the guest with a vacancy. By the quicker settings, the guest in the undisturbed crystal lies about 0.6 eV higher, and would have a higher solution energy, a stronger binding to vacancies and perhaps a lower barrier, by up to that much. That vacancy isn't a plain one: with the guest a host atom takes another element's site. Its own record lists a doubt.", "r²SCAN": -0.37, "r²SCAN+rVV10": -0.4, "PBEsol": -0.18, "RPBE": -0.15}, {"member": "PtAl₂ (Pt site)", "note": "In the lowest interstitial at least one of the host's atoms has left its own site, which may take a high barrier. The values assume that such an atom stays near, though it may go off altogether and leave the guest with a vacancy. By the quicker settings, the guest in the undisturbed crystal lies about 0.6 eV higher, and would have a higher solution energy, a stronger binding to vacancies and perhaps a lower barrier, by up to that much. Its own record lists a doubt.", "r²SCAN": -0.33, "r²SCAN+rVV10": -0.37, "PBEsol": -0.22, "RPBE": -0.03}, {"member": "AuAl₂ (Al site)", "note": "Its own record lists a doubt.", "r²SCAN": -0.89, "r²SCAN+rVV10": -0.87, "PBEsol": -0.61, "RPBE": -0.81}, {"member": "AuAl₂ (Au site)", "r²SCAN": -0.81, "r²SCAN+rVV10": -0.87, "PBEsol": -0.59, "RPBE": -0.5}], "agreement": {"margin": 0.03, "all methods": {"on_each_member's_sign": {"agree": 35, "disagree": 1, "too_close_to_tell": 4}, "on_each_pair's_order": {"agree": 733, "disagree": 29, "too_close_to_tell": 18}}, "r²SCAN+rVV10 against r²SCAN": {"on_each_member's_sign": {"agree": 38, "disagree": 0, "too_close_to_tell": 2}, "on_each_pair's_order": {"agree": 760, "disagree": 0, "too_close_to_tell": 20}, "mean_difference": -0.0275, "mean_absolute_difference_as_percent_of_the_mean_size": 2.8, "mean_absolute_difference_in_changes_between_members_as_percent_of_their_mean_size": 1.7}, "PBEsol against r²SCAN": {"on_each_member's_sign": {"agree": 37, "disagree": 1, "too_close_to_tell": 2}, "on_each_pair's_order": {"agree": 740, "disagree": 17, "too_close_to_tell": 23}, "mean_difference": 0.134, "mean_absolute_difference_as_percent_of_the_mean_size": 15.4, "mean_absolute_difference_in_changes_between_members_as_percent_of_their_mean_size": 14.1}, "RPBE against r²SCAN": {"on_each_member's_sign": {"agree": 36, "disagree": 1, "too_close_to_tell": 3}, "on_each_pair's_order": {"agree": 746, "disagree": 15, "too_close_to_tell": 19}, "mean_difference": 0.265, "mean_absolute_difference_as_percent_of_the_mean_size": 24.2, "mean_absolute_difference_in_changes_between_members_as_percent_of_their_mean_size": 14.1}}}, {"quantity": "the static binding energy of an interstitial guest to the vacancy, positive where they attract, in eV", "methods_and_checks": ["Calculated in VASP, in an ideal crystal, at r²SCAN's structures, which began from learned potentials' searches. The other methods are single points. We found no sound measurement for this sort of guest and host, so these values are unchecked."], "members": [{"member": "Al₃Sc (Al site)", "r²SCAN": 1.21, "r²SCAN+rVV10": 1.22, "RPBE": 1.17}, {"member": "Al₃Sc (Sc site)", "r²SCAN": 0.93, "r²SCAN+rVV10": 0.93, "PBEsol": 0.92, "RPBE": 0.9}, {"member": "ScAl (Al site)", "r²SCAN": 1.37, "r²SCAN+rVV10": 1.38, "PBEsol": 1.28}, {"member": "ScAl (Sc site)", "r²SCAN": 0.35, "r²SCAN+rVV10": 0.34, "PBEsol": 0.31, "RPBE": 0.31}, {"member": "TiAl (Al site)", "note": "Its own record lists a doubt.", "r²SCAN": 2.01, "r²SCAN+rVV10": 2.03, "PBEsol": 1.98, "RPBE": 1.95}, {"member": "TiAl (Ti site)", "note": "That vacancy isn't a plain one: with the guest a host atom takes another element's site. Its own record lists a doubt.", "r²SCAN": 1.06, "r²SCAN+rVV10": 1.08, "PBEsol": 1.14, "RPBE": 1.09}, {"member": "TiAl₃ (Al site)", "note": "Al has 2 kinds of site, and its lowest vacancy found is on the Wyckoff site 2b with or without the guest.", "r²SCAN": 1.79, "r²SCAN+rVV10": 1.83, "PBEsol": 1.8, "RPBE": 1.72}, {"member": "TiAl₃ (Ti site)", "r²SCAN": 1.61, "r²SCAN+rVV10": 1.63, "PBEsol": 1.63, "RPBE": 1.6}, {"member": "CoAl (Al site)", "note": "That vacancy isn't a plain one: with the guest a host atom takes another element's site. Its own record lists a doubt.", "r²SCAN": 2.58, "r²SCAN+rVV10": 2.65, "PBEsol": 2.73, "RPBE": 2.44}, {"member": "CoAl (Co site)", "note": "Its own record lists a doubt.", "r²SCAN": 2.81, "r²SCAN+rVV10": 2.85, "PBEsol": 2.69, "RPBE": 2.56}, {"member": "CoTi (Co site)", "note": "Its own record lists a doubt.", "r²SCAN+rVV10": 1.37, "PBEsol": 1.55, "RPBE": 1.48}, {"member": "CoTi (Ti site)", "note": "That vacancy isn't a plain one: when alone a host atom takes another element's site, and with the guest a host atom takes another element's site. Its own record lists a doubt.", "r²SCAN+rVV10": 1.31, "PBEsol": 1.55, "RPBE": 1.46}, {"member": "NiAl (Al site)", "note": "That vacancy isn't a plain one: when alone a host atom takes another element's site, and with the guest a host atom takes another element's site.", "r²SCAN": 1.97, "r²SCAN+rVV10": 2.02, "PBEsol": 2.05, "RPBE": 1.89}, {"member": "NiAl (Ni site)", "r²SCAN": 2.01, "r²SCAN+rVV10": 2.06, "PBEsol": 2.11, "RPBE": 1.94}, {"member": "Ni₂Al₃ (Al site)", "note": "Al has 2 kinds of site, and its lowest vacancy found is on the Wyckoff site 1a alone, and on the site 2d with the guest, so the binding energy includes that move. That vacancy isn't a plain one: with the guest a host atom takes another element's site.", "r²SCAN": 0.76, "r²SCAN+rVV10": 0.77, "PBEsol": 0.84, "RPBE": 0.65}, {"member": "Ni₂Al₃ (Ni site)", "r²SCAN": 1.07, "r²SCAN+rVV10": 1.05, "PBEsol": 0.94, "RPBE": 0.93}, {"member": "Ni₃Al (Al site)", "note": "That vacancy isn't a plain one: with the guest a host atom takes another element's site. Its own record lists a doubt.", "r²SCAN": 2.43, "r²SCAN+rVV10": 2.51, "PBEsol": 2.74, "RPBE": 2.44}, {"member": "Ni₃Al (Ni site)", "note": "Its own record lists a doubt.", "r²SCAN": 2.43, "r²SCAN+rVV10": 2.5, "PBEsol": 2.55, "RPBE": 2.33}, {"member": "CuAl₂ (Al site)", "r²SCAN": 0.7, "r²SCAN+rVV10": 0.69, "PBEsol": 0.62, "RPBE": 0.63}, {"member": "CuAl₂ (Cu site)", "note": "The guest is hardly bound, or repelled, at the places tried near that vacancy, and one further off may bind it more.", "r²SCAN": -0.07, "r²SCAN+rVV10": -0.08, "PBEsol": -0.06, "RPBE": -0.07}, {"member": "NbAl₃ (Al site)", "note": "Al has 2 kinds of site, and its lowest vacancy found is on the Wyckoff site 2b with or without the guest.", "r²SCAN": 1.52, "r²SCAN+rVV10": 1.55, "PBEsol": 1.51, "RPBE": 1.46}, {"member": "NbAl₃ (Nb site)", "r²SCAN": 2.38, "r²SCAN+rVV10": 2.4, "PBEsol": 2.4, "RPBE": 2.37}, {"member": "Mo₃Al (Al site)", "r²SCAN": 2.59, "r²SCAN+rVV10": 2.65, "PBEsol": 2.65, "RPBE": 2.55}, {"member": "Mo₃Al (Mo site)", "r²SCAN": 3.13, "r²SCAN+rVV10": 3.19, "PBEsol": 3.2, "RPBE": 3.09}, {"member": "RuAl (Al site)", "note": "That vacancy isn't a plain one: when alone a host atom takes another element's site, and with the guest a host atom takes another element's site.", "r²SCAN": 3.09, "r²SCAN+rVV10": 3.18, "PBEsol": 3.21, "RPBE": 3.0}, {"member": "RuAl (Ru site)", "r²SCAN": 3.0, "r²SCAN+rVV10": 3.08, "PBEsol": 3.13, "RPBE": 2.94}, {"member": "RuTi (Ru site)", "r²SCAN": 3.55, "r²SCAN+rVV10": 3.65, "PBEsol": 3.57, "RPBE": 3.35}, {"member": "RuTi (Ti site)", "note": "That vacancy isn't a plain one: with the guest a host atom takes another element's site.", "r²SCAN": 2.25, "r²SCAN+rVV10": 2.37, "PBEsol": 2.38, "RPBE": 2.17}, {"member": "Ru₂Al₃ (Al site)", "note": "Al has 2 kinds of site, and its lowest vacancy found is on the Wyckoff site 4e with or without the guest.", "r²SCAN": 1.74, "r²SCAN+rVV10": 1.79, "PBEsol": 1.74, "RPBE": 1.65}, {"member": "Ru₂Al₃ (Ru site)", "r²SCAN": 3.15, "r²SCAN+rVV10": 3.18, "PBEsol": 3.04, "RPBE": 2.96}, {"member": "RhAl (Al site)", "note": "Its own record lists a doubt.", "r²SCAN": 1.49, "r²SCAN+rVV10": 1.61, "PBEsol": 1.76, "RPBE": 1.5}, {"member": "RhAl (Rh site)", "note": "Its own record lists a doubt.", "r²SCAN": 2.74, "r²SCAN+rVV10": 2.83, "PBEsol": 2.95, "RPBE": 2.68}, {"member": "OsAl (Al site)", "note": "That vacancy isn't a plain one: when alone a host atom takes another element's site, and with the guest a host atom takes another element's site.", "r²SCAN": 3.29, "r²SCAN+rVV10": 3.36, "PBEsol": 3.36, "RPBE": 3.18}, {"member": "OsAl (Os site)", "r²SCAN": 3.21, "r²SCAN+rVV10": 3.28, "PBEsol": 3.34, "RPBE": 3.16}, {"member": "IrAl (Al site)", "note": "Its own record lists a doubt.", "r²SCAN": 1.91, "r²SCAN+rVV10": 2.0, "PBEsol": 2.08, "RPBE": 1.83}, {"member": "IrAl (Ir site)", "note": "Its own record lists a doubt.", "r²SCAN": 3.47, "r²SCAN+rVV10": 3.55, "PBEsol": 3.6, "RPBE": 3.34}, {"member": "PtAl₂ (Al site)", "note": "In the lowest interstitial at least one of the host's atoms has left its own site, which may take a high barrier. The values assume that such an atom stays near, though it may go off altogether and leave the guest with a vacancy. By the quicker settings, the guest in the undisturbed crystal lies about 0.6 eV higher, and would have a higher solution energy, a stronger binding to vacancies and perhaps a lower barrier, by up to that much. That vacancy isn't a plain one: with the guest a host atom takes another element's site. Its own record lists a doubt.", "r²SCAN": 0.38, "r²SCAN+rVV10": 0.44, "PBEsol": 0.44, "RPBE": 0.37}, {"member": "PtAl₂ (Pt site)", "note": "In the lowest interstitial at least one of the host's atoms has left its own site, which may take a high barrier. The values assume that such an atom stays near, though it may go off altogether and leave the guest with a vacancy. By the quicker settings, the guest in the undisturbed crystal lies about 0.6 eV higher, and would have a higher solution energy, a stronger binding to vacancies and perhaps a lower barrier, by up to that much. Its own record lists a doubt.", "r²SCAN": 1.8, "r²SCAN+rVV10": 1.77, "PBEsol": 1.57, "RPBE": 1.7}, {"member": "AuAl₂ (Al site)", "note": "Its own record lists a doubt.", "r²SCAN": 0.82, "r²SCAN+rVV10": 0.86, "PBEsol": 0.89, "RPBE": 0.77}, {"member": "AuAl₂ (Au site)", "r²SCAN": 1.9, "r²SCAN+rVV10": 1.91, "PBEsol": 1.78, "RPBE": 1.59}]}]}